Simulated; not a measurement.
{"formula": "InTa4S8", "space_group": "P6_3/mmc", "property": "Bader charges", "method": {"name": "r²SCAN, with Bader's analysis of the density", "program": "our DFT code", "known_error": "In our tests on over 100 crystals, our DFT code's and VASP's mean charges of an element differed by 0.01 e in the median, and by about 0.3 e at most, in perchlorates, where our DFT code's match a calculation with all the electrons."}, "notes": ["A Bader charge is not an oxidation state: in a salt it's usually smaller, and in an alloy it also counts how the atoms share the space.", "Our own script averages the atoms' charges, and gives any maximum of the density on a bond between two like atoms of a non-metal or metalloid to those atoms.", "Electrons between the atoms, as in an electride, count as an atom's unless the density has a maximum there.", "The values leave out spin–orbit coupling."], "values": {"mean_charges_e": {"In": 0.8, "Ta": 1.81, "S": -1.0}, "mean_basin_volumes_Å3": {"In": 32.3, "Ta": 12.8, "S": 25.2}}, "structure": {"cell": {"a": 6.68, "c": 15.958}, "sites": [["In", "2a", 0, 0, 0], ["Ta", "2b", 0, 0, 0.25], ["Ta", "6h", 0.4942, 0.9884, 0.25], ["S", "4f", "1/3", "2/3", 0.15], ["S", "12k", 0.1675, 0.335, 0.6539]], "relaxed_in": "r²SCAN", "starting_structure": "a guess, made by putting other elements into another crystal's structure, and relaxing or resizing it with learned potentials"}, "ground_state": {"method": "r²SCAN", "program": "our DFT code", "energy_above_hull_meV_per_atom": 1, "magnetic_order": "none"}, "notes_on_the_results": {"notes": ["The basins leave out 8% of the cell, where the density is under 0.001 electrons per bohr³."]}, "run_times": {"this_property": ["Our DFT code, r²SCAN single point with Bader charges (26 atoms, 256 k-points): 28 s on 16 vCPUs (AMD EPYC)."]}}